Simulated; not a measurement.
{"subject": "Diffusion of H as an interstitial along the coincidence interface of RhAl(110) with O-terminated α-quartz SiO2(0001)", "series": ["Interstitials diffusing along the coincidence interface of RhAl(110) with O-terminated α-quartz SiO2(0001), in which the moving element changes", "Diffusion of H as an interstitial along interfaces of RhAl (CsCl type), in which the liner or cap changes"], "method": "Plane-wave PAW r²SCAN, at a cutoff of 540 eV, with no spin–orbit coupling, zero-point energy, tunnelling or entropy. The periodic cell has 224 sites and one defect, 8.4 Å from its images. Its size is fixed, as are the atoms at its second interface, 12.4 Å away through the RhAl and 11.0 Å on the other side. The perfect crystal's cell has 128 sites, and meshes that are about as dense. A learned potential proposed the defect's forms and the hops between them, some of several atoms at once, from 4.5 Å into the RhAl, where heights are negative, to 1.0 Å beyond the interface. The guest wasn't tried on the sites of the SiO2 or inside that, where it may lie lower. An optimiser of ours then relaxed on r²SCAN's forces the forms that might be lowest, and the forms and saddles of the lowest routes, aiming at 0.03 eV/Å, on 3 k-points and with a Gaussian smearing of 0.25 eV. Those runs had no spin. Hops in which atoms pass from site to site in a ring round the cell, or that take an antisite about half its width from the rest of the defect, were left out. Each relaxed hop was traced from end to end, in steps that move no atom by more than about 0.7 Å, so a short one may have no points but its ends and its top. No frequencies were calculated. Each energy is a single point on 21 k-points, with a search for lower electronic states, extrapolated from a smearing of 0.15 eV. There the program solves a few k-points and interpolates to the rest, and the search's trials take a coarser mesh. The other methods are such single points on r²SCAN's deciding structures, on 21 k-points, scaled to their own volume of RhAl: PBEsol (510 eV, lengths × 0.9977) and RPBE (510 eV, lengths × 1.0142). Lengths, charges and moments are r²SCAN's. A route is a chain of hops that carries H on without end, at least partly along the named direction, and its migration barrier is its highest point over that defect's lowest form. Each migration barrier counts from the lowest state in its own cell, so where the interface binds the mover it can have a higher one than the crystal and still carry more.", "known_errors": "In random cases without a gap, a second search, twice as hard and on another potential, changed the easiest direction's value by 0.03 eV on average (2% of the mean value), and by over 0.1 eV in 4 of 32, and the other direction's by 0.02 eV on average (1% of the mean value), and by over 0.1 eV in 3 of 32. In tests, mostly of metals' grain boundaries, a new search in a cell of about twice the area changed the easiest direction's value by 0.15 eV on average (8% of the mean value), and by over 0.1 eV in 7 of 12, and the other direction's by 0.13 eV on average (6% of the mean value), and by over 0.1 eV in 3 of 11. One ordered boundary or interface at 0 K isn't a real one, which is more disordered and has many routes.", "lab_check": "This sort missed its lab check, of activation energies along wires' interfaces. Differences between liners or caps were off by 0.39 eV, or 128% of their measured size. Real liners and caps are often amorphous, and ours are crystals.", "clean_interface": {"method": "r²SCAN", "surface_cells_of_wire_and_partner": [10, 6], "angle_between_their_shortest_lattice_vectors_deg": 0.0, "wire_strain_percent": 0, "partner_principal_strains_percent": [0.9, -1.1], "wire_thickness_A": 12.4, "partner_thickness_A": 11.0, "wire_atoms_in_a_full_layer": 20, "wire_atoms_added_at_the_interface": 2, "wires_outer_layers": [{"atoms": 2, "spacing_from_the_partners_first_layer_A": 0.04}, {"atoms": 20, "spacing_from_the_partners_first_layer_A": 2.06}], "pairs_across_the_interface": {"Al-O": {"shortest_A": 1.72, "within_2.24_A": {"pairs_per_nm2": 12.8, "mean_A": 1.83}}, "Al-Si": {"shortest_A": 2.69, "within_2.78_A": {"pairs_per_nm2": 0.8, "mean_A": 2.69}}, "Rh-O": {"shortest_A": 2.26, "within_2.5_A": {"pairs_per_nm2": 2.4, "mean_A": 2.31}}, "Rh-Si": {"shortest_A": 3.27}}, "work_of_parting_one_layer_within_the_wire_J_m2": 3.95, "partner": "Every layer of it has distorted, by 0.22 to 1.19 Å.", "found_by": "learned potentials' searches over translations and the number of the wire's formula units, with the lowest forms relaxed in r²SCAN. The orientation and termination were chosen, and the interface was kept sharp.", "antisites": "The clean interface already has Rh on a site of the crystal's Al (1.0 Å from the plane). Sites here are named by their atoms in the clean cell. So a guest or vacancy in such an atom's place is really on the other sublattice, and its binding includes that antisite's removal, while the other element in its place restores the crystal's order."}, "doubts": ["Some of these results are doubtful; see the notes after them."], "in_the_perfect_crystal": [{"defect": "H as an interstitial", "searched": {"PET-MAD": {"starts": 19, "forms": 1, "paths": 6}, "r²SCAN": {"forms": 1, "paths": 1}}, "forms": [{"form": "A", "H": {"neighbours_A": {"Rh": [1.63, 1.63]}, "next_atom_beyond_those_A": 2.13, "Voronoi_volume_A3": 7.5, "Bader_charge_e": -0.4}, "over_the_lowest_form_eV": {"r²SCAN": 0.0}}], "main_hops": [{"hop": 1, "between_forms": ["A", "A"], "atoms_that_move_A": [["H", 2.11]], "H_at_the_top": {"neighbours_A": {"Rh": [1.65, 2.12, 2.12], "Al": [1.77, 1.77]}, "next_atom_beyond_those_A": 2.61, "Voronoi_volume_A3": 7.6, "Bader_charge_e": -0.56}, "top_over_its_two_ends_eV": {"r²SCAN": [0.34, 0.34]}, "top_over_the_lowest_form_eV": {"r²SCAN": 0.34}}], "lowest_route_in_any_direction": {"hops_in_a_repeat": 2, "repeat_A": 2.98, "highest_hop": 1, "migration_barrier_eV": {"r²SCAN": 0.34, "PBEsol": 0.35, "RPBE": 0.34}}}], "at_the_interface": [{"defect": "H as an interstitial", "searched": {"PET-MAD": {"starts": 224, "forms": 50, "paths": 307}, "r²SCAN": {"forms": 14, "paths": 15, "further_tops_looked_at": 11}}, "forms": [{"form": "A", "H": {"height_A": -0.32, "neighbours_A": {"Rh": [1.72, 1.86, 1.94]}, "next_atom_beyond_those_A": 2.67, "Voronoi_volume_A3": 12.8, "Bader_charge_e": -0.16}, "over_the_lowest_form_eV": {"r²SCAN": 0.0}}, {"form": "B", "H": {"height_A": -0.59, "neighbours_A": {"Rh": [1.71, 1.72], "Al": [2.01]}, "next_atom_beyond_those_A": 2.43, "Voronoi_volume_A3": 9.7, "Bader_charge_e": -0.32, "moment_muB": -0.0}, "atoms_between_sites": ["H", "O", "Si"], "host_atoms_well_off_their_sites": 2, "over_the_lowest_form_eV": {"r²SCAN": 0.12}}, {"form": "C", "H": {"height_A": -0.37, "neighbours_A": {"Rh": [1.77, 1.77], "Al": [1.92]}, "next_atom_beyond_those_A": 2.54, "Voronoi_volume_A3": 11.8, "Bader_charge_e": -0.35}, "over_the_lowest_form_eV": {"r²SCAN": 0.26}}, {"form": "D", "H": {"height_A": -0.3, "neighbours_A": {"Rh": [1.77, 1.79], "Al": [1.94]}, "next_atom_beyond_those_A": 2.53, "Voronoi_volume_A3": 12.5, "Bader_charge_e": -0.35}, "over_the_lowest_form_eV": {"r²SCAN": 0.3}}, {"form": "E", "H": {"height_A": -0.08, "neighbours_A": {"Rh": [1.6], "Al": [1.87]}, "next_atom_beyond_those_A": 2.25, "Voronoi_volume_A3": 12.1, "Bader_charge_e": -0.33}, "over_the_lowest_form_eV": {"r²SCAN": 0.5}}, {"form": "F", "H": {"height_A": -0.28, "neighbours_A": {"Rh": [1.68, 1.72]}, "next_atom_beyond_those_A": 2.08, "Voronoi_volume_A3": 9.5, "Bader_charge_e": -0.28, "moment_muB": 0.0}, "over_the_lowest_form_eV": {"r²SCAN": 0.53}}, {"form": "G", "H": {"height_A": -0.0, "neighbours_A": {"Rh": [1.6]}, "next_atom_beyond_those_A": 2.0, "Voronoi_volume_A3": 12.9, "Bader_charge_e": -0.29}, "over_the_lowest_form_eV": {"r²SCAN": 0.68}}, {"form": "H", "H": {"height_A": -0.02, "neighbours_A": {"Rh": [1.6], "Al": [1.94]}, "next_atom_beyond_those_A": 2.39, "Voronoi_volume_A3": 13.1, "Bader_charge_e": -0.29}, "over_the_lowest_form_eV": {"r²SCAN": 0.77}}, {"form": "I", "H": {"height_A": -1.42, "neighbours_A": {"Rh": [1.7, 1.91], "Al": [1.9, 1.91]}, "next_atom_beyond_those_A": 2.44, "Voronoi_volume_A3": 8.7, "Bader_charge_e": -0.53}, "over_the_lowest_form_eV": {"r²SCAN": 0.79}}], "main_hops": [{"hop": 1, "between_forms": ["G", "A"], "atoms_that_move_A": [["H", 1.99]], "H_at_the_top": {"height_A": 0.13, "neighbours_A": {"Rh": [1.59]}, "next_atom_beyond_those_A": 2.27, "Voronoi_volume_A3": 14.1, "Bader_charge_e": -0.14}, "top_over_its_two_ends_eV": {"r²SCAN": [0.02, 0.7]}, "top_over_the_lowest_form_eV": {"r²SCAN": 0.7}}, {"hop": 2, "between_forms": ["F", "A"], "atoms_that_move_A": [["H", 2.74]], "H_at_the_top": {"height_A": 0.1, "neighbours_A": {"Rh": [1.55]}, "next_atom_beyond_those_A": 2.14, "Voronoi_volume_A3": 11.9, "Bader_charge_e": -0.17}, "top_over_its_two_ends_eV": {"r²SCAN": [0.17, 0.71]}, "top_over_the_lowest_form_eV": {"r²SCAN": 0.71}}, {"hop": 3, "between_forms": ["F", "D"], "atoms_that_move_A": [["H", 2.42]], "H_at_the_top": {"height_A": 0.01, "neighbours_A": {"Rh": [1.56]}, "next_atom_beyond_those_A": 2.09, "Voronoi_volume_A3": 11.1, "Bader_charge_e": -0.21, "moment_muB": 0.0}, "top_over_its_two_ends_eV": {"r²SCAN": [0.29, 0.52]}, "top_over_the_lowest_form_eV": {"r²SCAN": 0.82}}, {"hop": 4, "between_forms": ["I", "C"], "atoms_that_move_A": [["H", 2.38]], "H_at_the_top": {"height_A": -0.77, "neighbours_A": {"Rh": [1.58], "Al": [1.82, 1.84]}, "next_atom_beyond_those_A": 2.26, "Voronoi_volume_A3": 9.6, "Bader_charge_e": -0.54}, "top_over_its_two_ends_eV": {"r²SCAN": [0.11, 0.64]}, "top_over_the_lowest_form_eV": {"r²SCAN": 0.9}}, {"hop": 5, "between_forms": ["E", "H"], "atoms_that_move_A": [["H", 2.34]], "H_at_the_top": {"height_A": -0.89, "neighbours_A": {"Rh": [1.75], "Al": [1.82, 1.83]}, "next_atom_beyond_those_A": 2.21, "Voronoi_volume_A3": 10.0, "Bader_charge_e": -0.54}, "top_over_its_two_ends_eV": {"r²SCAN": [0.43, 0.16]}, "top_over_the_lowest_form_eV": {"r²SCAN": 0.93}}, {"hop": 6, "between_forms": ["G", "D"], "atoms_that_move_A": [["H", 3.5]], "H_at_the_top": {"height_A": -0.73, "neighbours_A": {"Rh": [1.73], "Al": [1.78, 1.83]}, "next_atom_beyond_those_A": 2.18, "Voronoi_volume_A3": 10.2, "Bader_charge_e": -0.54}, "top_over_its_two_ends_eV": {"r²SCAN": [0.32, 0.69]}, "top_over_the_lowest_form_eV": {"r²SCAN": 1.0}}, {"hop": 7, "between_forms": ["I", "B"], "atoms_that_move_A": [["H", 2.68], ["Si"], ["O", 0.85]], "H_at_the_top": {"height_A": -1.43, "neighbours_A": {"Rh": [1.71, 1.9], "Al": [1.9, 1.91]}, "next_atom_beyond_those_A": 2.44, "Voronoi_volume_A3": 8.7, "Bader_charge_e": -0.53}, "top_over_its_two_ends_eV": {"r²SCAN": [0.22, 0.89]}, "top_over_the_lowest_form_eV": {"r²SCAN": 1.01}}], "lowest_route_along_[001]": {"hops_in_a_repeat": 10, "repeat_A": {"[001]": 14.89, "[1-10]": 0.0}, "highest_hop": 7, "migration_barrier_eV": {"r²SCAN": 1.01, "PBEsol": 1.0, "RPBE": 1.0}}, "lowest_route_along_[1-10]": {"hops_in_a_repeat": 4, "repeat_A": {"[001]": 0.0, "[1-10]": 8.43}, "highest_hop": 6, "migration_barrier_eV": {"r²SCAN": 1.0, "RPBE": 0.92}}}], "result": {"in the perfect crystal": {"migration_barrier_eV": {"r²SCAN": 0.34, "PBEsol": 0.35, "RPBE": 0.34}}, "along [001]": {"migration_barrier_eV": {"r²SCAN": 1.01, "PBEsol": 1.0, "RPBE": 1.0}}, "along [1-10]": {"migration_barrier_eV": {"r²SCAN": 1.0, "RPBE": 0.92}}, "segregation_energy_eV_negative_if_bound": {"r²SCAN": -2.06, "PBEsol": -1.99, "RPBE": -1.82}, "easiest_top_over_the_lowest_state_in_the_perfect_crystal_eV": {"r²SCAN": -1.07, "PBEsol": -0.99, "RPBE": -0.9}, "easiest_direction_less_the_perfect_crystal_eV": {"r²SCAN": 0.65, "PBEsol": 0.65, "RPBE": 0.59}, "with_the_segregation_energy_counted": {"about": "That difference plus the segregation energy is the change in the activation energy of the flux that this defect carries, while it's dilute and in equilibrium with the perfect crystal. A strongly bound one soon fills its sites, and then gains less. Another defect may carry more.", "easiest_direction_less_the_perfect_crystal_eV": {"r²SCAN": -1.41, "PBEsol": -1.34, "RPBE": -1.24}, "agreement": "The methods agree on the sign. In r²SCAN, PBEsol and RPBE that flux has a lower activation energy along the interface. They span 0.17 eV, or 12% of the largest."}, "log10_rates": {"about": "The common logarithm of (kT/h) exp(−E/kT), per second, with that migration barrier as E. The prefactor is assumed, and entropies and correlation are left out, so it may be off by a few powers of ten. It's for a defect that is already there.", "at_100_C": {"easiest direction": {"r²SCAN": -0.6, "PBEsol": -0.6, "RPBE": 0.5}, "perfect crystal": {"r²SCAN": 8.3, "PBEsol": 8.2, "RPBE": 8.3, "spread": 0.1}}, "at_400_C": {"easiest direction": {"r²SCAN": 5.7, "PBEsol": 5.7, "RPBE": 6.3, "spread": 0.6}, "perfect crystal": {"r²SCAN": 10.6, "PBEsol": 10.5, "RPBE": 10.6, "spread": 0.1}}}}, "structures": {"of": "H as an interstitial, at the interface, relaxed in r²SCAN", "cell_A": [[0.0, 8.4245, 0.0], [-14.8926, 0.0, 0.0], [0.5693, 0.2004, 23.4122]], "interface_at_z_A": 11.71, "symbols": "Rh Al Rh Al Rh Al Rh Al Rh Al Rh Al Rh Al Rh Al Rh Al Rh Al Si Si Si Si Si Si O O O O O O O O O O O O Rh Al Rh Al Rh Al Rh Al Rh Al Rh Al Rh Al Rh Al Rh Al Rh Al Rh Al Rh Al Rh Al Rh Al Rh Al Rh Al Rh Al Rh Al Rh Al Rh Al Rh Al Rh Al Rh Al Rh Al Rh Al Rh Al Rh Al Rh Al Rh Al Rh Al Rh Al Rh Al Rh Al Rh Al Rh Al Rh Al Rh Al Rh Al Rh Al Rh Al Rh Al Rh Al Rh Al Rh Al Rh Al Rh Al Rh Al Rh Al Rh Al Rh Al O O O O O O O O O O O O Si Si Si Si Si Si O O O O O O O O O O O O Si Si Si Si Si Si O O O O O O O O O O O O Si Si Si Si Si Si O O O O O O O O O O O O Si Si Si Si Si Si O O O O O O O O O O O O Al Rh H", "lowest_form_A": [[3.17, -7.26, 0.22], [4.72, -5.04, 0.03], [3.1, -3.17, 0.22], [5.04, -0.74, 22.9], [6.03, -7.34, 0.19], [8.15, -4.8, 23.32], [6.08, -2.98, 0.19], [8.23, -0.65, 23.36], [9.06, -7.19, 0.19], [11.28, -4.9, 23.24], [9.14, -3.03, 0.22], [10.59, -0.75, 0.02], [12.22, -7.29, 0.12], [14.21, -4.83, 23.27], [12.11, -3.0, 0.2], [14.55, -0.77, 22.61], [0.2, -7.35, 0.22], [2.4, -5.01, 22.83], [0.26, -3.02, 0.2], [1.74, -0.86, 0.12], [14.71, -5.63, 20.79], [9.77, -5.46, 20.76], [4.69, -5.9, 20.79], [12.27, -1.31, 20.73], [7.25, -1.42, 20.7], [2.27, -1.64, 20.82], [13.47, -5.75, 21.83], [8.57, -5.67, 21.83], [3.28, -5.98, 21.59], [11.27, -1.56, 21.98], [5.92, -1.59, 21.62], [0.87, -1.76, 21.62], [10.96, -4.73, 21.54], [5.82, -5.61, 21.92], [0.83, -4.96, 21.92], [8.46, -0.96, 21.65], [3.32, -1.21, 22.04], [13.46, -0.4, 21.31], [3.18, -5.08, 2.19], [4.66, -2.95, 2.17], [3.21, -0.86, 2.18], [4.67, -7.17, 2.18], [6.17, -5.05, 2.16], [7.64, -2.94, 2.13], [6.16, -0.84, 2.19], [7.62, -7.16, 2.14], [9.14, -5.05, 2.16], [10.63, -2.96, 2.15], [9.14, -0.83, 2.16], [10.64, -7.16, 2.08], [12.12, -5.08, 2.11], [13.6, -2.95, 2.12], [12.1, -0.83, 2.16], [13.61, -7.18, 2.14], [0.2, -5.06, 2.13], [1.69, -2.97, 2.19], [0.19, -0.88, 2.19], [1.69, -7.16, 2.17], [3.19, -2.95, 4.28], [4.69, -0.84, 4.25], [3.18, -7.16, 4.29], [4.67, -5.05, 4.23], [6.17, -2.95, 4.28], [7.64, -0.84, 4.22], [6.16, -7.14, 4.28], [7.66, -5.05, 4.23], [9.13, -2.93, 4.26], [10.63, -0.84, 4.21], [9.14, -7.16, 4.26], [10.62, -5.06, 4.2], [12.12, -2.96, 4.24], [13.59, -0.85, 4.22], [12.11, -7.15, 4.25], [13.61, -5.06, 4.18], [0.2, -2.95, 4.27], [1.69, -0.85, 4.21], [0.2, -7.17, 4.26], [1.69, -5.06, 4.22], [3.18, -0.84, 6.34], [4.68, -7.15, 6.4], [3.19, -5.04, 6.34], [4.68, -2.94, 6.39], [6.17, -0.83, 6.35], [7.66, -7.16, 6.39], [6.16, -5.04, 6.34], [7.65, -2.94, 6.39], [9.13, -0.83, 6.33], [10.62, -7.16, 6.37], [9.13, -5.04, 6.34], [10.62, -2.95, 6.36], [12.11, -0.84, 6.31], [13.6, -7.17, 6.35], [12.11, -5.06, 6.3], [13.6, -2.95, 6.37], [0.21, -0.84, 6.32], [1.7, -7.16, 6.38], [0.2, -5.06, 6.31], [1.69, -2.95, 6.38], [3.19, -7.14, 8.44], [4.68, -5.04, 8.48], [3.19, -2.96, 8.45], [4.65, -0.83, 8.44], [6.17, -7.16, 8.46], [7.63, -5.05, 8.44], [6.17, -2.92, 8.45], [7.67, -0.82, 8.52], [9.14, -7.16, 8.46], [10.62, -5.06, 8.41], [9.13, -2.93, 8.47], [10.57, -0.85, 8.43], [12.12, -7.19, 8.39], [13.61, -5.07, 8.37], [12.1, -2.96, 8.38], [13.65, -0.84, 8.43], [0.22, -7.18, 8.43], [1.68, -5.05, 8.43], [0.21, -2.94, 8.42], [1.68, -0.85, 8.47], [3.12, -5.14, 10.4], [4.7, -2.96, 10.77], [3.14, -0.88, 10.39], [4.64, -7.11, 10.69], [6.17, -5.08, 10.4], [7.63, -2.86, 10.66], [6.11, -0.89, 10.4], [7.71, -7.17, 10.9], [9.15, -5.12, 10.4], [10.62, -2.93, 10.87], [9.2, -0.83, 10.55], [10.82, -7.19, 10.7], [12.09, -4.98, 10.37], [13.56, -3.02, 10.85], [12.14, -0.97, 10.35], [13.12, -0.96, 12.57], [15.0, -5.01, 10.35], [1.69, -2.99, 10.76], [15.07, -0.99, 10.49], [1.57, -7.17, 10.72], [12.3, -5.03, 13.68], [7.79, -3.78, 12.19], [2.25, -3.95, 12.18], [9.44, -0.81, 12.79], [5.05, -8.11, 12.12], [14.7, -0.41, 12.98], [10.81, -7.0, 12.55], [7.32, -6.98, 12.62], [1.59, -6.98, 12.45], [10.29, -3.34, 12.68], [4.51, -2.76, 12.51], [13.45, -2.78, 12.73], [10.39, -8.23, 13.53], [6.14, -7.84, 13.32], [0.96, -7.88, 13.61], [8.82, -3.62, 13.41], [3.41, -3.62, 13.3], [13.26, -3.81, 13.99], [14.66, -4.41, 14.51], [9.43, -5.1, 13.99], [4.14, -4.93, 13.91], [11.9, -0.59, 14.0], [6.74, -0.79, 13.92], [2.14, -0.34, 14.26], [9.96, -7.49, 14.9], [5.36, -7.13, 14.55], [15.15, -7.02, 14.79], [8.11, -2.91, 14.66], [2.67, -2.9, 14.55], [12.61, -2.87, 15.15], [14.72, -5.67, 15.53], [9.54, -6.0, 15.39], [4.61, -5.84, 15.15], [12.12, -1.4, 15.49], [7.18, -1.66, 15.18], [2.24, -1.56, 15.31], [13.28, -5.88, 16.22], [8.1, -6.01, 16.04], [3.3, -6.22, 16.02], [10.68, -1.44, 16.16], [5.82, -2.09, 15.98], [0.79, -1.71, 16.02], [10.67, -5.36, 16.34], [5.64, -5.12, 16.18], [0.9, -5.3, 16.68], [8.1, -0.88, 16.26], [3.33, -1.24, 16.45], [13.26, -0.69, 16.38], [12.05, -5.51, 17.19], [6.98, -5.41, 17.04], [2.38, -5.62, 17.19], [9.44, -1.08, 17.14], [4.8, -1.46, 17.07], [14.63, -1.19, 17.12], [12.35, -4.13, 17.98], [7.49, -4.01, 17.65], [2.96, -4.23, 17.77], [9.73, -8.1, 17.89], [5.29, -0.01, 17.59], [15.19, 0.08, 17.95], [11.9, -6.69, 18.27], [6.78, -6.44, 18.26], [2.31, -6.69, 18.4], [9.33, -2.28, 18.2], [4.71, -2.42, 18.38], [14.34, -2.42, 18.13], [10.84, -7.67, 18.99], [6.03, -7.74, 18.84], [1.29, -7.74, 19.06], [8.43, -3.46, 18.84], [3.79, -3.58, 18.99], [13.46, -3.48, 18.96], [14.44, -4.65, 19.55], [9.35, -4.64, 19.42], [4.7, -4.69, 19.72], [11.59, -0.59, 19.46], [7.07, -0.36, 19.49], [2.18, -0.48, 19.72], [10.18, -6.95, 20.25], [4.99, -7.28, 20.0], [15.33, -7.0, 20.22], [7.54, -2.87, 20.04], [2.75, -2.99, 20.11], [12.78, -2.75, 20.21], [10.93, -5.16, 12.66], [13.55, -7.25, 10.73], [13.49, -5.66, 11.38]], "top_of_the_easiest_route_A": [[3.17, -7.26, 0.22], [4.72, -5.04, 0.03], [3.1, -3.17, 0.22], [5.04, -0.74, 22.9], [6.03, -7.34, 0.19], [8.15, -4.8, 23.32], [6.08, -2.98, 0.19], [8.23, -0.65, 23.36], [9.06, -7.19, 0.19], [11.28, -4.9, 23.24], [9.14, -3.03, 0.22], [10.59, -0.75, 0.02], [12.22, -7.29, 0.12], [14.21, -4.83, 23.27], [12.11, -3.0, 0.2], [14.55, -0.77, 22.61], [0.2, -7.35, 0.22], [2.4, -5.01, 22.83], [0.26, -3.02, 0.2], [1.74, -0.86, 0.12], [14.71, -5.63, 20.79], [9.77, -5.46, 20.76], [4.69, -5.9, 20.79], [12.27, -1.31, 20.73], [7.25, -1.42, 20.7], [2.27, -1.64, 20.82], [13.47, -5.75, 21.83], [8.57, -5.67, 21.83], [3.28, -5.98, 21.59], [11.27, -1.56, 21.98], [5.92, -1.59, 21.62], [0.87, -1.76, 21.62], [10.96, -4.73, 21.54], [5.82, -5.61, 21.92], [0.83, -4.96, 21.92], [8.46, -0.96, 21.65], [3.32, -1.21, 22.04], [13.46, -0.4, 21.31], [3.18, -5.08, 2.19], [4.66, -2.95, 2.17], [3.21, -0.86, 2.18], [4.67, -7.18, 2.17], [6.18, -5.05, 2.16], [7.64, -2.94, 2.13], [6.16, -0.84, 2.18], [7.62, -7.16, 2.13], [9.14, -5.05, 2.15], [10.63, -2.96, 2.15], [9.14, -0.83, 2.16], [10.64, -7.16, 2.08], [12.13, -5.09, 2.11], [13.6, -2.95, 2.12], [12.11, -0.83, 2.16], [13.61, -7.18, 2.15], [0.2, -5.06, 2.13], [1.69, -2.97, 2.19], [0.19, -0.88, 2.19], [1.69, -7.16, 2.17], [3.19, -2.95, 4.28], [4.69, -0.84, 4.25], [3.19, -7.16, 4.29], [4.67, -5.05, 4.22], [6.17, -2.95, 4.27], [7.64, -0.84, 4.22], [6.16, -7.14, 4.28], [7.66, -5.05, 4.22], [9.14, -2.94, 4.26], [10.64, -0.84, 4.21], [9.14, -7.16, 4.25], [10.63, -5.06, 4.2], [12.12, -2.96, 4.24], [13.6, -0.85, 4.23], [12.12, -7.15, 4.25], [13.62, -5.06, 4.19], [0.2, -2.96, 4.28], [1.7, -0.85, 4.22], [0.21, -7.17, 4.26], [1.69, -5.06, 4.22], [3.19, -0.84, 6.34], [4.68, -7.15, 6.39], [3.19, -5.04, 6.34], [4.68, -2.94, 6.38], [6.18, -0.83, 6.34], [7.66, -7.16, 6.38], [6.16, -5.04, 6.34], [7.66, -2.94, 6.38], [9.13, -0.84, 6.33], [10.62, -7.16, 6.36], [9.14, -5.04, 6.33], [10.63, -2.95, 6.36], [12.11, -0.85, 6.31], [13.61, -7.17, 6.36], [12.12, -5.06, 6.3], [13.6, -2.95, 6.36], [0.22, -0.83, 6.33], [1.7, -7.16, 6.38], [0.21, -5.07, 6.32], [1.7, -2.95, 6.38], [3.2, -7.14, 8.43], [4.69, -5.04, 8.47], [3.2, -2.95, 8.45], [4.67, -0.83, 8.43], [6.17, -7.16, 8.44], [7.64, -5.05, 8.43], [6.18, -2.92, 8.44], [7.68, -0.82, 8.51], [9.14, -7.17, 8.44], [10.61, -5.06, 8.41], [9.14, -2.93, 8.46], [10.58, -0.85, 8.43], [12.13, -7.2, 8.39], [13.61, -5.08, 8.4], [12.1, -2.95, 8.39], [13.65, -0.84, 8.44], [0.23, -7.18, 8.47], [1.69, -5.04, 8.44], [0.21, -2.94, 8.37], [1.69, -0.85, 8.48], [3.15, -5.17, 10.4], [4.78, -2.95, 10.78], [3.19, -0.85, 10.39], [4.67, -7.11, 10.7], [6.19, -5.09, 10.39], [7.63, -2.86, 10.66], [6.13, -0.88, 10.39], [7.7, -7.17, 10.92], [9.13, -5.14, 10.39], [10.57, -2.93, 10.85], [9.18, -0.83, 10.54], [10.78, -7.22, 10.71], [12.05, -5.05, 10.34], [13.29, -3.07, 10.9], [12.14, -0.94, 10.36], [13.08, -0.96, 12.59], [15.01, -4.91, 10.38], [1.96, -2.97, 10.75], [15.07, -1.14, 10.53], [1.59, -7.19, 10.7], [12.29, -5.07, 13.65], [7.78, -3.78, 12.19], [2.32, -3.96, 12.2], [9.41, -0.83, 12.8], [5.05, -8.12, 12.14], [14.65, -0.47, 13.07], [10.79, -7.02, 12.55], [7.31, -6.98, 12.65], [1.41, -6.96, 12.41], [10.28, -3.35, 12.67], [4.58, -2.78, 12.52], [13.35, -2.79, 12.74], [10.36, -8.25, 13.54], [6.13, -7.84, 13.33], [0.9, -7.88, 13.62], [8.81, -3.63, 13.41], [3.46, -3.61, 13.32], [13.21, -3.83, 14.0], [14.63, -4.4, 14.51], [9.42, -5.11, 13.99], [4.18, -4.93, 13.94], [11.87, -0.61, 14.01], [6.74, -0.8, 13.93], [2.13, -0.32, 14.23], [9.93, -7.5, 14.91], [5.36, -7.15, 14.58], [15.14, -7.01, 14.81], [8.1, -2.92, 14.67], [2.72, -2.86, 14.54], [12.55, -2.91, 15.17], [14.71, -5.65, 15.54], [9.53, -6.01, 15.39], [4.61, -5.86, 15.18], [12.1, -1.42, 15.5], [7.17, -1.67, 15.19], [2.25, -1.52, 15.29], [13.27, -5.86, 16.23], [8.09, -6.01, 16.05], [3.28, -6.23, 16.02], [10.67, -1.44, 16.18], [5.82, -2.09, 15.98], [0.81, -1.7, 16.01], [10.66, -5.36, 16.34], [5.63, -5.14, 16.22], [0.89, -5.28, 16.68], [8.1, -0.89, 16.27], [3.34, -1.2, 16.43], [13.26, -0.72, 16.36], [12.04, -5.5, 17.2], [6.98, -5.41, 17.06], [2.37, -5.61, 17.2], [9.43, -1.07, 17.15], [4.8, -1.44, 17.07], [14.63, -1.2, 17.11], [12.34, -4.13, 17.99], [7.49, -4.01, 17.66], [2.96, -4.23, 17.78], [9.72, -8.1, 17.9], [5.3, -0.0, 17.58], [15.18, 0.06, 17.95], [11.9, -6.7, 18.27], [6.8, -6.44, 18.28], [2.29, -6.69, 18.39], [9.33, -2.28, 18.22], [4.69, -2.4, 18.38], [14.34, -2.44, 18.1], [10.84, -7.67, 18.99], [6.04, -7.74, 18.84], [1.28, -7.74, 19.06], [8.43, -3.46, 18.85], [3.78, -3.58, 19.0], [13.46, -3.49, 18.96], [14.43, -4.65, 19.54], [9.35, -4.64, 19.42], [4.7, -4.68, 19.72], [11.59, -0.59, 19.46], [7.07, -0.36, 19.49], [2.18, -0.48, 19.72], [10.18, -6.95, 20.26], [4.99, -7.28, 20.0], [15.32, -7.0, 20.22], [7.53, -2.88, 20.05], [2.75, -2.99, 20.11], [12.79, -2.75, 20.21], [10.9, -5.18, 12.65], [13.56, -7.18, 10.69], [0.2, -2.81, 10.97]]}, "notes_on_the_results": {"doubts": ["For H as an interstitial, at the interface: the host can rebuild around it into a structure that is 0.46 eV lower in r²SCAN, at the relaxations' settings. That was set aside, so its forms here are only metastable, and a route through rebuilt ones might have a lower top."]}, "run_times": ["search for forms and paths on the learned potential PET-MAD (225 atoms): 10,223 s on 16 vCPUs (Intel Xeon).", "r²SCAN relaxations of forms, paths and saddles in the DFT code, 14 runs (225 atoms): 14 to 150 s each on one H100.", "force constants on the learned potential PET-MAD, from which DFT's optimiser starts, 12 runs (225 atoms): 61 to 334 s each on 8 vCPUs (AMD EPYC, Intel Xeon).", "search for forms and paths on the learned potential PET-MAD, 11 runs (129 to 225 atoms): 2 to 1,546 s each on 8 vCPUs (AMD EPYC, Intel Xeon).", "r²SCAN single point, with a search for lower electronic states, in the DFT code, 17 runs (224 to 225 atoms): 60 to 94 s each on one H100.", "PBEsol stresses of the perfect crystal, for its lattice, in the DFT code (2 atoms): 10 s on 16 vCPUs (AMD EPYC).", "PBEsol single point, with a search for lower electronic states, in the DFT code, 5 runs (129 to 225 atoms): 22 to 31 s each on one H100.", "RPBE stresses of the perfect crystal, for its lattice, in the DFT code (2 atoms): 8 s on 16 vCPUs (AMD EPYC).", "RPBE single point, with a search for lower electronic states, in the DFT code, 6 runs (129 to 225 atoms): 22 to 34 s each on one H100.", "PBEsol single point, with a search for lower electronic states, in the DFT code, 2 runs (128 to 224 atoms): 127 to 582 s each on 16 vCPUs (AMD EPYC).", "RPBE single point, with a search for lower electronic states, in the DFT code, in which at least one calculation stopped for want of memory (224 atoms): 576 s on 16 vCPUs (AMD EPYC).", "r²SCAN relaxations of forms, paths and saddles in the DFT code, 2 runs (129 atoms): 173 to 852 s each on 8 vCPUs (AMD EPYC, AMD EPYC 9755).", "r²SCAN single point, with a search for lower electronic states, in the DFT code, 2 runs (129 atoms): 253 to 412 s each on 16 vCPUs (AMD EPYC).", "r²SCAN single point, with a search for lower electronic states, in the DFT code (128 atoms): 35 s on one H200.", "RPBE single point, with a search for lower electronic states, in the DFT code (128 atoms): 123 s on 16 vCPUs (AMD EPYC)."]}